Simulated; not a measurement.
{"formula": "MnTeS", "space_group": "F-43m", "property": "magnetic ground state among collinear orders", "method": {"name": "r²SCAN", "program": "dft", "known_error": "On insulators without a U in our tests, it told rightly whether a magnet has a net moment or is an antiferromagnet in 124 of 135, missed measured ordered moments by 0.4 μB on average, and gave an order to 9 of 22 that really have none. Its competing phases and elements may have used any of our builds. Put on one zero, their energies agreed within 0.13 meV per atom in nine of ten, but about one magnetic run in fifty ended in another state."}, "notes": ["The moments are spins alone, and a site's is that within a sphere whose radius is about 0.4 of its atom's shortest bond.", "The values with spin–orbit coupling rest on a further run, with no atom moved and the spins started along c. All the others leave it out."], "caution": "Some of these results are doubtful; see the notes after them.", "values": {"magnetic_order": "antiferromagnetic", "kind_of_order_is_decided_in_this_method": true, "net_moment_μB_per_formula_unit": 0.0, "site_moments_μB": {"Mn": [3.25, -3.25], "Te": [0.32, -0.32]}, "with_spin_orbit": {"sizes_of_spin_moments_μB": {"Mn": 3.26, "Te": 0.3}}, "without_it_on_the_same_k_points": {"sizes_of_spin_moments_μB": {"Mn": 3.25, "Te": 0.32}}, "list_of_orders": [{"order": "the ground state's order (spins opposed in 2/3 of the Mn–Mn pairs at 3.31 Å, none at 4.05 Å and 2/3 at 6.39 Å)", "energy_meV_per_magnetic_atom": -62}, {"order": "spins opposed in 2/3 of the Mn–Mn pairs at 3.31 Å, 2/3 at 4.05 Å and 1/3 at 6.39 Å", "energy_meV_per_magnetic_atom": -19.9}, {"order": "parallel spins", "energy_meV_per_magnetic_atom": 0}, {"order": "spins opposed in half of the Mn–Mn pairs at 3.31 Å, half at 4.05 Å and half at 6.39 Å", "energy_meV_per_magnetic_atom": 1.5}]}, "structure": {"cell": {"a": 10.359}, "sites": [["Mn", "16e", 0.1088, 0.1088, 0.1088], ["Te", "16e", 0.3712, 0.3712, 0.3712], ["S", "16e", 0.8828, 0.8828, 0.8828]], "relaxed_in": "r²SCAN", "starting_structure": "a guess, made by putting other elements into another crystal's structure, and relaxing or resizing it with learned potentials"}, "ground_state": {"method": "r²SCAN", "program": "dft", "energy_above_hull_meV_per_atom": 139}, "notes_on_the_results": {"notes": ["By their coarse meshes of k-points, the list's energies can be several meV off.", "Spins are opposed in 2/3 of the Mn–Mn pairs at 3.19 Å and in none at 4.14 Å. The spins form (100) layers 2.2 to 2.9 Å apart, two up and two down.", "This is the lowest state found from six collinear starts. The list's distances and energies, per Mn, are from rougher runs with fewer k-points, on the structure relaxed from parallel spins. With the two compared states relaxed and with the full k-points, this state lies 89 meV per Mn below parallel spins. The list leaves out further states, from +2.5 up.", "In its magnetic order, a distortion strains the crystal by up to 2.6% and shifts atoms by up to 0.09 Å, which is averaged out in the structure that is given. Before that averaging, Mn has 3 S (1 at 2.32 and 2 at 2.35 Å).", "Calculated moments can open a gap as narrow as this crystal's in one that is really a metal, as r²SCAN's do in TaSe₂, though a real gap may also be wider."]}}